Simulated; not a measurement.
{"formula": "Ba3Rh7Si2", "space_group": "R-3m", "property": "orbital make-up of the electronic states", "method": {"name": "r²SCAN, with Löwdin's projections of the states", "program": "our DFT code", "known_error": "In our tests on 61 crystals, our DFT code and VASP agreed within 0.05 eV on a centre and 1 point on a share nine times in ten, but another choice of orbitals often changes a share by 10 to 60% of itself, and typically moves a centre by 0.1 eV, or by 0.3 for an early metal's d and 0.7 for a metal's p."}, "notes": ["Our DFT code projects the states on free atoms' orbitals, made orthogonal by Löwdin's method, and our own script averages over energy, so counts and shares are approximate.", "A shell's centre is the mean energy of the middle 80% of its filled states, over all its element's atoms, and its marks are the means around their 10% and 90% points. Its count includes its share of the bonds, so a formally empty shell has one too.", "Energies are from the Fermi level, and states are counted down to −12 eV, or −17 for Ba 5p and Si 3p. A shell may have gaps between its marks, so its centre is a mean and needn't be a level. Weight in a distant band can pull a mark far out, and the centre too.", "Densities of states are of both spins, and are converged to about 5%, except beside narrow peaks and in dips. Those at the Fermi level are averaged over about 0.1 eV, so beside a steep edge they take in its tail.", "The rest of the states lies in shells that aren't named, such as most elements' outer s, or in no orbital, as between the atoms. Most metals' empty p shells aren't projected on, so their neighbours' counts and shares take in part of that weight.", "The empty d shell of Ba is projected on for the shares, and not for the counts.", "The d shell of Ba is wide enough to take in part of the neighbours' states, so its weight at the Fermi level can be too high.", "These states are calculated without spin–orbit coupling, which would split Ba 5p."], "values": {"filled_shells": {"Ba 5p": {"electrons_per_atom": 5.9, "centre_eV": -13.19, "lower_mark_eV": -14.0, "upper_mark_eV": -11.6}, "Rh 4d": {"electrons_per_atom": 8.6, "centre_eV": -2.16, "lower_mark_eV": -4.2, "upper_mark_eV": -0.8}, "Si 3p": {"electrons_per_atom": 2.6, "centre_eV": -4.17, "lower_mark_eV": -6.2, "upper_mark_eV": -1.4}}, "states_at_the_fermi_level_per_eV_per_atom": 0.53, "mean_states_per_eV_per_atom_in_ranges_from_the_fermi_level": {"−1.5 to 0 eV": 1.29, "−0.3 to 0 eV": 0.42, "0 to 0.3 eV": 0.59, "0 to 1.5 eV": 0.42}, "shares_at_the_fermi_level_percent": {"Rh 4d": 69, "Ba 5d": 11, "Si 3p": 7, "the rest": 13}, "states_at_the_fermi_level_per_eV_per_atom_of_its_element": {"Ba 5d": 0.24, "Rh 4d": 0.63, "Si 3p": 0.22}}, "structure": {"cell": {"a": 5.756, "c": 23.891}, "sites": [["Ba", "3a", 0, 0, 0], ["Ba", "6c", 0, 0, 0.1421], ["Rh", "3b", 0, 0, 0.5], ["Rh", "18h", 0.1602, 0.8398, 0.4042], ["Si", "6c", 0, 0, 0.3309]], "relaxed_in": "r²SCAN", "starting_structure": "a guess, made by putting other elements into another crystal's structure, and relaxing or resizing it with learned potentials"}, "ground_state": {"method": "r²SCAN", "program": "our DFT code", "energy_above_hull_meV_per_atom": 0, "magnetic_order": "none"}, "notes_on_the_results": {"notes": ["Within 1.5 eV of the Fermi level the density of states, per eV and atom and averaged over about 0.1 eV, is highest (2.62) at −1.00 eV. Within 1.5 eV of the Fermi level it is lowest (0.28) at +0.90 eV."]}, "run_times": {"this_property": ["Our DFT code, r²SCAN single point with density of states, 2 runs (12 atoms, 7×7×7 k-mesh, 14×14×14 k-mesh for the density of states): 40 s each on 16 vCPUs (AMD EPYC).", "Of these, the runs added for the analysis of the shells (methods run: r²SCAN) used 11 vCPU-minutes.", "Of these, the runs added for the analysis of the Fermi level (methods run: r²SCAN) used 11 vCPU-minutes.", "A calculation may also rest on runs that weren't added for it."]}}